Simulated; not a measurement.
{"formula": "La3InSi", "space_group": "Fmm2", "property": "Bader charges", "method": {"name": "r²SCAN, with Bader's analysis of the density", "program": "our DFT code", "known_error": "In our tests on over 100 crystals, our DFT code's and VASP's mean charges of an element differed by 0.01 e in the median, and by about 0.3 e at most, in perchlorates, where our DFT code's match a calculation with all the electrons."}, "notes": ["Sites are numbered by element in the order of the structure's list, and are given only where an element's atoms differ by 0.05 e or more.", "A Bader charge is not an oxidation state: in a salt it's usually smaller, and in an alloy it also counts how the atoms share the space.", "Our own script averages the atoms' charges, and gives any maximum of the density on a bond between two like atoms of a non-metal or metalloid to those atoms.", "Electrons between the atoms, as in an electride, count as an atom's unless the density has a maximum there.", "The remaining notes are on the crystal's structure and ground state.", "r²SCAN can give a metal moments that are too large, or that the real one lacks, and can choose the wrong order."], "structure": {"cell": {"a": 17.436, "b": 17.456, "c": 16.239}, "sites": [["La", "4a", 0, 0, 0], ["La", "4a", 0, 0, 0.2092], ["La", "4a", 0, 0, 0.4921], ["La", "4a", 0, 0, 0.7047], ["La", "8c", 0, 0.164, 0.8514], ["La", "8d", 0.1657, 0, 0.3489], ["La", "16e", 0.115, 0.1846, 0.2083], ["La", "16e", 0.1167, 0.1867, 0.4815], ["La", "16e", 0.18, 0.1191, 0.9844], ["La", "16e", 0.1852, 0.1177, 0.7142], ["In", "8b", 0.25, 0.25, 0.3473], ["In", "8c", 0, 0.1755, 0.6432], ["In", "8d", 0.1742, 0, 0.1449], ["In", "8d", 0.1771, 0, 0.5506], ["Si", "8b", 0.25, 0.25, 0.0977], ["Si", "8c", 0, 0.1196, 0.3478], ["Si", "8c", 0, 0.1805, 0.0463], ["Si", "8d", 0.1173, 0, 0.8502]], "relaxed_in": "r²SCAN", "starting_structure": "a guess, made by putting other elements into another crystal's structure, and relaxing or resizing it with learned potentials"}, "values": {"mean_charges_e": {"La": 1.18, "In": -1.61, "Si": -1.92}, "charges_of_unlike_sites_e": {"La1": 1.16, "La2": 1.04, "La3": 1.1, "La4": 1.09, "La5": 1.1, "La6": 1.09, "La7": 1.23, "La8": 1.23, "La9": 1.22, "La10": 1.2, "In1": -1.91, "In2": -1.43, "In3": -1.57, "In4": -1.53, "Si1": -1.9, "Si2": -2.01, "Si3": -1.77, "Si4": -2.01}, "mean_basin_volumes_Å3": {"La": 26.8, "In": 39.0, "Si": 34.9}}, "ground_state": {"method": "r²SCAN", "program": "our DFT code", "energy_above_hull_meV_per_atom": 0, "magnetic_order": "ferromagnetic"}, "run_times": {"this_property": ["Our DFT code, r²SCAN single point with Bader charges (40 atoms, 72 k-points, spin-polarised): 14 min on 16 vCPUs (Intel Xeon)."]}}